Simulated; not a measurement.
{"material": "Pn-3m Ag₂O(110) on P-62m SrP(10-10)", "family": "junctions of semiconductors and insulators", "design": {"substrate": "SrP", "film": "Ag2O", "fit": 1}, "method": "One abrupt interface between two stoichiometric slabs in vacuum, at 0 K, with the film strained to the substrate. Indices are on the axes of each space group's standard setting. Each crystal was relaxed beforehand in r²SCAN+rVV10 in VASP. The learned potential PET-MAD ranked its faces and endings, and with D3 chose the arrangement, and but for magnetic metals and some other magnets set the film's thinning and inner displacements and each slab's far face, which DFT holds as they are. r²SCAN+rVV10 in our DFT code (PAW, 480 eV, dipole correction) relaxed up to 6 Å on each side of the interface, and the same atoms of each slab alone, for up to three pairs of endings. The values are those of the pair with the highest work of separation less the cost of its two cuts, which is the potential's less what the bare slabs gain in DFT. Band edges are those of the unstrained bulk crystals in HSE06, plus any spin–orbit shift from r²SCAN in VASP, lined up by the atoms' potentials in each slab's middle, and followed to the interface along any field there.", "check_against_measurements": {"summary": "The valence offsets were compared with published measurements on 103 pairs, whatever face was measured, and the conduction offsets on 40, many of them derived from measured gaps. They were 0.91 and 0.93 eV off (root mean square). Half of the valence offsets were within 0.38 eV, but 19 missed by over 1 eV, and the worst by 3.9 eV. Sorted afterwards, those with a face that is said to be made neutral by a partly filled plane, or with a warning of a field, did no better than predicting no change, and those with a gap of over 6 eV were about 1.2 eV off. The work and the dipole are unchecked. About a fifth of the library was added after this comparison: most of its magnets, ordered alloys and semimetals, every crystal of over 24 atoms, and those with Pr, Nd or a noble gas.", "properties": {"valence offset": {"bar": "missed, with a mean error in a change of 0.92 eV, against a bar of 0.35 and 1.76 for predicting no change", "least_change_taken_as_resolved": "0.95 eV"}, "conduction offset": {"bar": "missed, with a mean error in a change of 0.70 eV, against a bar of 0.35 and 1.42 for predicting no change", "least_change_taken_as_resolved": "0.95 eV"}}}, "warnings": ["Nothing tests how far the two crystals would react in time, or whether this interface could be grown. Other faces, endings or oxygen contents can give very different values."], "caution": "Some of these results are doubtful; see the notes after them.", "substrate": {"formula": "SrP", "space_group": "P-62m", "lattice_lengths_A": [8.055, 8.055, 6.027], "face": "(10-10)", "cells_in_the_ending": 1, "outer_planes_before_relaxing": "SrP₂, Sr at 0.4 Å, Sr₂P₂ at 2.5 Å", "on_the_relaxed_bare_face": "each element's outermost atom lies at a depth of 0.0 Å for Sr and 0.1 Å for P", "hse06_gap_eV": 1.14, "r2scan_rvv10_gap_without_spin_orbit_coupling_eV": 0.73, "spin_orbit_coupling_included": true, "bare_ionisation_energy_eV": 3.21, "bare_electron_affinity_eV": 2.08}, "film": {"formula": "Ag2O", "space_group": "Pn-3m", "lattice_lengths_A": [4.729, 4.729, 4.729], "face": "(110)", "cells_in_the_ending": 1, "outer_planes_before_relaxing": "Ag, Ag₂O₂ at 1.7 Å (the cut goes through a plane of Ag₂, and leaves it partly filled, with Ag)", "on_the_relaxed_bare_face": "each element's outermost atom lies at a depth of 0.0 Å for Ag and 0.3 Å for O", "note": "The lattice lengths are the unstrained crystal's, and the bare levels the strained film's.", "hse06_gap_eV": 1.03, "r2scan_rvv10_gap_without_spin_orbit_coupling_eV": 0.24, "spin_orbit_coupling_included": true, "bare_ionisation_energy_eV": 5.38, "bare_electron_affinity_eV": 4.35}, "fit": "3 cells of Ag₂O(110) on 2 of SrP(10-10), with [1-11] along [1-210], in 97.1 Å² and 222 atoms; the film is strained by +4.1% and −1.7% in the plane and −2.6% along its normal", "values": {"valence_offset_eV": -0.83, "conduction_offset_eV": -0.94, "work_of_separation_J_per_m2": 2.2, "shortest_distance_across_A": 2.32, "interface_dipole_eV": 1.33, "alignment": "staggered (type II), with the lower conduction edge in Ag₂O and the higher valence edge in SrP"}, "standard_errors": {"valence_offset_eV": 0.2, "conduction_offset_eV": 0.2, "interface_dipole_eV": 0.2}, "definitions": {"valence_offset_eV": "The film's valence edge less the substrate's.", "conduction_offset_eV": "The film's conduction edge less the substrate's.", "work_of_separation_J_per_m2": "The energy to part the interface into two relaxed slabs, with the film still strained.", "shortest_distance_across_A": "The shortest distance between an atom of the substrate and one of the film.", "interface_dipole_eV": "How far joining raises the film's levels against the substrate's, from where a common vacuum level puts them.", "standard_errors": "Rough allowances for tied endings, a field in a slab, charge in r²SCAN's bands or a semimetal's gap on the k-mesh. They aren't statistical, and leave out the method's own error."}, "search": ["the learned potential PET-MAD, with D3's dispersion, relaxed 32 placings, and has a work of separation of 2.29 J/m² for this one", "SrP ends, before relaxing and in one cell of its face, in SrP₂, Sr at 0.4 Å, Sr₂P₂ at 2.5 Å", "Ag₂O ends, before relaxing and in one cell of its face, in Ag, Ag₂O₂ at 1.7 Å (the cut goes through a plane of Ag₂, and leaves it partly filled, with Ag)"], "other_endings": [], "bonding": "shortest distance across 2.32 Å (O–Sr, the film's atom first); contacts within 1.17 times their covalent radii and 0.7 Å of both atoms' shortest: O–Sr 9.3 per nm² at 2.32–2.51 Å, Ag–P 7.2 per nm² at 2.39–2.71 Å", "structure": {"cell_A": [[0.0, 8.055, 0.0], [-12.054, 0.0, 0.0], [0.0, 0.0, 61.44]], "symbols": "Sr P P Sr Sr Sr P P Sr P P Sr Sr P P Sr Sr Sr P P Sr P P Sr Sr P P Sr Sr Sr P P Sr P P Sr Sr P P Sr Sr Sr P P Sr P P Sr Sr P P Sr Sr Sr P P Sr P P Sr Sr P P Sr Sr Sr P P Sr P P Sr Sr P P Sr Sr Sr P P Sr P P Sr Sr P P Sr Sr Sr P P Sr P P Sr Ag Ag Ag O O Ag Ag Ag Ag O O Ag Ag Ag Ag O O Ag Ag Ag Ag O O Ag Ag Ag Ag O O Ag Ag Ag Ag O O Ag Ag Ag Ag O O Ag Ag Ag Ag O O Ag Ag Ag Ag O O Ag Ag Ag Ag O O Ag Ag Ag Ag O O Ag Ag Ag Ag O O Ag Ag Ag Ag O O Ag Ag Ag Ag O O Ag Ag Ag Ag O O Ag Ag Ag Ag O O Ag Ag Ag Ag O O Ag Ag Ag Ag O O Ag Ag Ag Ag O O Ag Ag Ag Ag O O Ag Ag Ag Ag O O Ag", "substrate_atoms": 96, "positions_from_the_learned_potential_A": [[-3.01, 5.83, 6.53], [-1.12, 8.03, 6.72], [-4.91, 8.03, 6.72], [-6.03, 2.64, 6.81], [-6.03, 6.46, 9.0], [-3.01, 1.12, 8.92], [-1.88, 4.02, 8.84], [-4.15, 4.03, 8.84], [-6.03, 2.8, 11.06], [-1.15, 0.0, 11.26], [-4.87, 0.0, 11.26], [-3.01, 5.48, 11.45], [-3.01, 1.45, 13.4], [-1.15, 4.03, 13.58], [-4.87, 4.03, 13.58], [-6.03, 6.83, 13.79], [-6.03, 2.45, 15.91], [-3.01, 5.15, 15.91], [-1.89, 8.05, 15.91], [-4.14, 8.05, 15.91], [-6.03, 6.83, 18.03], [-1.15, 4.03, 18.24], [-4.87, 4.03, 18.24], [-3.01, 1.45, 18.43], [-3.01, 5.48, 20.37], [-1.15, 8.05, 20.56], [-4.87, 8.05, 20.56], [-6.03, 2.8, 20.76], [-6.03, 6.48, 22.89], [-3.01, 1.12, 22.89], [-1.89, 4.03, 22.89], [-4.14, 4.03, 22.89], [-6.03, 2.8, 25.01], [-1.15, 0.0, 25.21], [-4.87, 0.0, 25.21], [-3.01, 5.48, 25.4], [-3.01, 1.45, 27.35], [-1.15, 4.03, 27.54], [-4.87, 4.03, 27.54], [-5.99, 6.8, 27.81], [-6.04, 2.35, 29.78], [-3.43, 5.57, 30.96], [-1.89, 0.02, 29.94], [-4.09, 0.12, 29.68], [-6.39, 6.74, 32.95], [-1.0, 4.08, 32.11], [-5.34, 3.55, 32.54], [-3.31, 1.11, 32.55], [-9.04, 5.83, 6.53], [-7.15, 8.03, 6.72], [-10.94, 8.03, 6.72], [-12.05, 2.64, 6.81], [-0.0, 6.46, 9.0], [-9.04, 1.12, 8.92], [-7.91, 4.02, 8.84], [-10.17, 4.03, 8.84], [0.0, 2.8, 11.06], [-7.18, 0.0, 11.26], [-10.9, 0.0, 11.26], [-9.04, 5.48, 11.45], [-9.04, 1.45, 13.4], [-7.18, 4.03, 13.58], [-10.9, 4.03, 13.58], [0.0, 6.83, 13.79], [0.0, 2.45, 15.91], [-9.04, 5.15, 15.91], [-7.92, 8.05, 15.91], [-10.16, 8.05, 15.91], [0.0, 6.83, 18.03], [-7.18, 4.03, 18.24], [-10.9, 4.03, 18.24], [-9.04, 1.45, 18.43], [-9.04, 5.48, 20.37], [-7.18, 8.05, 20.56], [-10.9, 8.05, 20.56], [0.0, 2.8, 20.76], [0.0, 6.48, 22.89], [-9.04, 1.12, 22.89], [-7.92, 4.03, 22.89], [-10.16, 4.03, 22.89], [0.0, 2.8, 25.01], [-7.18, 0.0, 25.21], [-10.9, 0.0, 25.21], [-9.04, 5.48, 25.4], [-9.04, 1.45, 27.35], [-7.18, 4.03, 27.54], [-10.9, 4.03, 27.54], [-0.08, 6.8, 27.82], [-0.03, 2.46, 29.83], [-9.04, 5.22, 29.76], [-7.93, 8.05, 29.95], [-10.17, 0.04, 29.86], [-11.96, 6.96, 32.18], [-7.34, 4.0, 31.83], [-10.78, 4.15, 32.04], [-9.08, 1.39, 32.6], [-1.42, 7.67, 54.91], [-1.68, 2.18, 54.06], [-11.94, 4.73, 54.06], [-11.61, 6.76, 54.3], [-11.77, 2.71, 54.22], [-10.65, 2.12, 52.62], [-0.26, 7.37, 52.4], [-11.5, 4.77, 50.93], [-1.49, 2.13, 50.94], [-9.47, 1.51, 51.02], [-1.5, 0.06, 50.89], [-0.4, 7.46, 49.3], [-10.43, 2.09, 49.29], [-1.4, 2.08, 47.67], [-11.45, 4.78, 47.67], [-11.39, 6.82, 47.67], [-11.51, 2.73, 47.67], [-10.45, 2.09, 46.04], [-0.38, 7.46, 46.03], [-11.44, 4.77, 44.41], [-1.4, 2.09, 44.41], [-9.38, 1.45, 44.41], [-1.46, 0.04, 44.41], [-0.4, 7.46, 42.78], [-10.43, 2.09, 42.77], [-1.4, 2.08, 41.16], [-11.45, 4.78, 41.15], [-11.39, 6.82, 41.15], [-11.51, 2.73, 41.16], [-10.45, 2.09, 39.52], [-0.38, 7.46, 39.52], [-11.56, 4.69, 38.13], [-1.35, 1.82, 38.11], [-9.32, 1.48, 37.89], [-1.24, 7.82, 37.64], [-0.09, 7.97, 35.76], [-10.64, 2.34, 36.54], [-1.72, 2.32, 35.38], [-11.2, 5.3, 35.35], [-11.07, 0.35, 33.76], [-11.93, 3.28, 35.3], [-9.0, 4.78, 33.62], [-5.44, 2.3, 54.91], [-5.69, 4.87, 54.06], [-3.9, 7.41, 54.06], [-3.57, 1.39, 54.3], [-3.74, 5.4, 54.22], [-2.62, 4.8, 52.62], [-4.28, 2.0, 52.4], [-3.47, 7.46, 50.93], [-5.51, 4.81, 50.94], [-1.44, 4.19, 51.02], [-5.52, 2.75, 50.89], [-4.42, 2.09, 49.3], [-2.39, 4.77, 49.29], [-5.42, 4.77, 47.67], [-3.41, 7.46, 47.67], [-3.35, 1.45, 47.67], [-3.47, 5.41, 47.67], [-2.41, 4.77, 46.04], [-4.4, 2.09, 46.03], [-3.41, 7.45, 44.41], [-5.42, 4.78, 44.41], [-1.34, 4.14, 44.41], [-5.48, 2.73, 44.41], [-4.42, 2.09, 42.78], [-2.39, 4.77, 42.77], [-5.42, 4.77, 41.16], [-3.41, 7.46, 41.15], [-3.35, 1.45, 41.15], [-3.47, 5.41, 41.16], [-2.41, 4.77, 39.52], [-4.4, 2.09, 39.52], [-3.33, 7.47, 37.83], [-5.48, 5.03, 37.85], [-1.42, 3.9, 37.99], [-5.47, 2.94, 37.95], [-4.44, 1.98, 36.43], [-2.84, 4.85, 36.65], [-4.94, 4.51, 34.89], [-3.57, 6.95, 35.05], [-3.36, 1.11, 34.92], [-4.03, 6.95, 32.76], [-0.04, 2.18, 33.2], [-9.46, 4.98, 54.91], [-9.71, 7.55, 54.06], [-7.92, 2.04, 54.06], [-7.59, 4.07, 54.3], [-7.76, 0.03, 54.22], [-6.64, 7.49, 52.62], [-8.3, 4.69, 52.4], [-7.49, 2.09, 50.93], [-9.52, 7.5, 50.94], [-5.45, 6.88, 51.02], [-9.54, 5.43, 50.89], [-8.44, 4.77, 49.3], [-6.41, 7.46, 49.29], [-9.44, 7.45, 47.67], [-7.43, 2.09, 47.67], [-7.37, 4.14, 47.67], [-7.49, 0.04, 47.67], [-6.43, 7.46, 46.04], [-8.42, 4.77, 46.03], [-7.43, 2.08, 44.41], [-9.44, 7.46, 44.41], [-5.36, 6.82, 44.41], [-9.5, 5.41, 44.41], [-8.44, 4.77, 42.78], [-6.41, 7.46, 42.77], [-9.44, 7.45, 41.16], [-7.43, 2.09, 41.15], [-7.37, 4.14, 41.15], [-7.49, 0.04, 41.16], [-6.43, 7.46, 39.52], [-8.42, 4.77, 39.52], [-7.4, 2.21, 37.97], [-9.53, 7.48, 38.0], [-5.44, 7.12, 37.74], [-9.62, 5.42, 38.0], [-8.27, 5.22, 36.42], [-6.64, 7.86, 36.12], [-9.46, 7.4, 35.13], [-6.2, 2.04, 34.19], [-7.13, 5.28, 34.75], [-7.61, 0.39, 34.24], [-2.2, 4.83, 34.04]], "relaxed_positions_A": [[-3.01, 5.83, 6.53], [-1.12, 8.03, 6.72], [-4.91, 8.03, 6.72], [-6.03, 2.64, 6.81], [-6.03, 6.46, 9.0], [-3.01, 1.12, 8.92], [-1.88, 4.02, 8.84], [-4.15, 4.03, 8.84], [-6.03, 2.8, 11.06], [-1.15, 0.0, 11.26], [-4.87, 0.0, 11.26], [-3.01, 5.48, 11.45], [-3.01, 1.45, 13.4], [-1.15, 4.03, 13.58], [-4.87, 4.03, 13.58], [-6.03, 6.83, 13.79], [-6.03, 2.45, 15.91], [-3.01, 5.15, 15.91], [-1.89, 8.05, 15.91], [-4.14, 8.05, 15.91], [-6.03, 6.83, 18.03], [-1.15, 4.03, 18.24], [-4.87, 4.03, 18.24], [-3.01, 1.45, 18.43], [-3.01, 5.48, 20.37], [-1.15, 8.05, 20.56], [-4.87, 8.05, 20.56], [-6.03, 2.8, 20.76], [-6.03, 6.48, 22.89], [-3.01, 1.12, 22.89], [-1.89, 4.03, 22.89], [-4.14, 4.03, 22.89], [-6.03, 2.8, 25.01], [-1.15, 0.0, 25.21], [-4.87, 0.0, 25.21], [-3.01, 5.48, 25.4], [-3.01, 1.45, 27.35], [-1.15, 4.03, 27.54], [-4.87, 4.03, 27.54], [-5.99, 6.8, 27.79], [-6.05, 2.35, 29.78], [-3.45, 5.57, 31.0], [-1.91, 0.02, 29.94], [-4.09, 0.11, 29.71], [-6.41, 6.77, 32.94], [-0.94, 4.12, 32.12], [-5.36, 3.55, 32.53], [-3.33, 1.15, 32.58], [-9.04, 5.83, 6.53], [-7.15, 8.03, 6.72], [-10.94, 8.03, 6.72], [-12.05, 2.64, 6.81], [-0.0, 6.46, 9.0], [-9.04, 1.12, 8.92], [-7.91, 4.02, 8.84], [-10.17, 4.03, 8.84], [0.0, 2.8, 11.06], [-7.18, 0.0, 11.26], [-10.9, 0.0, 11.26], [-9.04, 5.48, 11.45], [-9.04, 1.45, 13.4], [-7.18, 4.03, 13.58], [-10.9, 4.03, 13.58], [0.0, 6.83, 13.79], [0.0, 2.45, 15.91], [-9.04, 5.15, 15.91], [-7.92, 8.05, 15.91], [-10.16, 8.05, 15.91], [0.0, 6.83, 18.03], [-7.18, 4.03, 18.24], [-10.9, 4.03, 18.24], [-9.04, 1.45, 18.43], [-9.04, 5.48, 20.37], [-7.18, 8.05, 20.56], [-10.9, 8.05, 20.56], [0.0, 2.8, 20.76], [0.0, 6.48, 22.89], [-9.04, 1.12, 22.89], [-7.92, 4.03, 22.89], [-10.16, 4.03, 22.89], [0.0, 2.8, 25.01], [-7.18, 0.0, 25.21], [-10.9, 0.0, 25.21], [-9.04, 5.48, 25.4], [-9.04, 1.45, 27.35], [-7.18, 4.03, 27.54], [-10.9, 4.03, 27.54], [-0.08, 6.8, 27.81], [-0.03, 2.46, 29.84], [-9.03, 5.23, 29.72], [-7.93, 8.05, 29.98], [-10.17, 0.03, 29.88], [-11.98, 7.01, 32.19], [-7.38, 3.99, 31.86], [-10.74, 4.21, 32.05], [-9.09, 1.41, 32.59], [-1.41, 7.62, 54.89], [-1.66, 2.14, 54.03], [-11.92, 4.68, 54.04], [-11.6, 6.71, 54.28], [-11.76, 2.67, 54.19], [-10.64, 2.07, 52.59], [-0.25, 7.32, 52.37], [-11.49, 4.73, 50.9], [-1.48, 2.08, 50.91], [-9.46, 1.46, 50.99], [-1.49, 0.01, 50.86], [-0.39, 7.41, 49.27], [-10.42, 2.04, 49.26], [-1.39, 2.04, 47.64], [-11.44, 4.73, 47.64], [-11.37, 6.77, 47.64], [-11.5, 2.68, 47.64], [-10.43, 2.04, 46.01], [-0.37, 7.41, 46.0], [-11.43, 4.72, 44.38], [-1.39, 2.04, 44.38], [-9.37, 1.4, 44.38], [-1.45, -0.0, 44.39], [-0.39, 7.41, 42.75], [-10.42, 2.04, 42.75], [-1.39, 2.04, 41.13], [-11.44, 4.73, 41.12], [-11.37, 6.77, 41.12], [-11.5, 2.68, 41.13], [-10.43, 2.04, 39.5], [-0.37, 7.41, 39.49], [-11.59, 4.65, 38.12], [-1.34, 1.73, 38.13], [-9.3, 1.42, 37.86], [-1.23, 7.74, 37.62], [-0.12, 7.95, 35.72], [-10.61, 2.3, 36.53], [-1.72, 2.31, 35.42], [-11.25, 5.31, 35.31], [-11.07, 0.41, 33.76], [-11.9, 3.25, 35.29], [-8.99, 4.82, 33.65], [-5.43, 2.25, 54.89], [-5.68, 4.82, 54.03], [-3.89, 7.37, 54.04], [-3.56, 1.34, 54.28], [-3.73, 5.35, 54.19], [-2.61, 4.76, 52.59], [-4.27, 1.96, 52.37], [-3.46, 7.41, 50.9], [-5.49, 4.76, 50.91], [-1.43, 4.15, 50.99], [-5.51, 2.7, 50.86], [-4.41, 2.04, 49.27], [-2.38, 4.73, 49.26], [-5.41, 4.72, 47.64], [-3.4, 7.41, 47.64], [-3.34, 1.4, 47.64], [-3.46, 5.37, 47.64], [-2.4, 4.73, 46.01], [-4.39, 2.04, 46.0], [-3.4, 7.41, 44.38], [-5.41, 4.73, 44.38], [-1.33, 4.09, 44.38], [-5.47, 2.68, 44.39], [-4.41, 2.04, 42.75], [-2.38, 4.73, 42.75], [-5.41, 4.72, 41.13], [-3.4, 7.41, 41.12], [-3.34, 1.4, 41.12], [-3.46, 5.37, 41.13], [-2.4, 4.73, 39.5], [-4.39, 2.04, 39.49], [-3.35, 7.5, 37.84], [-5.52, 5.03, 37.8], [-1.43, 3.82, 37.97], [-5.48, 2.95, 37.97], [-4.46, 2.01, 36.43], [-2.84, 4.88, 36.67], [-4.9, 4.52, 34.86], [-3.55, 6.95, 35.03], [-3.36, 1.11, 34.95], [-4.07, 6.99, 32.76], [-0.07, 2.19, 33.21], [-9.45, 4.93, 54.89], [-9.7, 7.51, 54.03], [-7.91, 2.0, 54.04], [-7.58, 4.03, 54.28], [-7.75, -0.02, 54.19], [-6.62, 7.44, 52.59], [-8.29, 4.64, 52.37], [-7.47, 2.04, 50.9], [-9.51, 7.45, 50.91], [-5.44, 6.83, 50.99], [-9.53, 5.38, 50.86], [-8.43, 4.73, 49.27], [-6.4, 7.41, 49.26], [-9.42, 7.41, 47.64], [-7.42, 2.04, 47.64], [-7.36, 4.09, 47.64], [-7.48, -0.0, 47.64], [-6.42, 7.41, 46.01], [-8.41, 4.73, 46.0], [-7.41, 2.04, 44.38], [-9.43, 7.41, 44.38], [-5.35, 6.77, 44.38], [-9.49, 5.37, 44.39], [-8.43, 4.73, 42.75], [-6.4, 7.41, 42.75], [-9.42, 7.41, 41.13], [-7.42, 2.04, 41.12], [-7.36, 4.09, 41.12], [-7.48, -0.0, 41.13], [-6.42, 7.41, 39.5], [-8.41, 4.73, 39.49], [-7.39, 2.18, 37.93], [-9.52, 7.43, 37.99], [-5.46, 7.13, 37.7], [-9.64, 5.37, 38.0], [-8.29, 5.19, 36.41], [-6.67, 7.87, 36.1], [-9.48, 7.37, 35.11], [-6.22, 2.03, 34.19], [-7.09, 5.29, 34.77], [-7.65, 0.4, 34.24], [-2.1, 4.85, 34.1]], "largest_force_eV_per_A": 0.022}, "notes_on_the_results": {"warnings": ["The slab of SrP carries a field, by which its levels are put 0.54 eV higher at the interface than in its middle. The values are less sure for that.", "Alone, the slab of SrP has states deep in its gap, as a face that isn't fully reconstructed does. Its bare levels, the dipole and the work may therefore be far from a real surface's, and so may the line-up where the crystals hardly bond.", "Ag₂O's bare levels, and so the dipole, are those of its partly filled plane, and may be far from a real surface's. So may the line-up, where the crystals hardly bond.", "In r²SCAN's narrower gaps the two crystals' bands overlap, so charge that passes between them may make the offsets too small.", "The joined cell has rearranged, moving an atom of Sr in SrP by 1.3 Å and an atom of Ag in Ag₂O by 3.8 Å, and another search could end elsewhere.", "The crystals have begun to react or mix, and the values include that. These atoms have lost at least half of their shortest bonds to their own crystal, and are bonded to the other: 1 Ag of Ag₂O (from O to Sr), 3 Ag of Ag₂O (from O to P) and 1 O of Ag₂O (from Ag to Sr).", "Alone, the slab of Ag₂O has rearranged, moving an atom of Ag by 2.1 Å. Its bare levels are that slab's, and the work is measured against it."]}, "run_times": ["structure search with the learned potential PET-MAD and D3 (222 atoms): 1,020 s on 16 vCPUs (AMD EPYC).", "r²SCAN+rVV10 potentials and edges of a bulk crystal in our DFT code, 2 runs (6 to 12 atoms): 4 to 7 s each on 16 vCPUs (AMD EPYC).", "HSE06 band edges of a bulk crystal in our DFT code, 2 runs (6 to 12 atoms): 6 to 15 s each on 16 vCPUs (AMD EPYC).", "r²SCAN+rVV10 relaxation of a slab in our DFT code, 3 runs (96 to 222 atoms): 164 to 1,229 s each on 16 vCPUs (AMD EPYC, Intel Xeon).", "r²SCAN+rVV10 single point of a slab in our DFT code (222 atoms): 346 s on 60 vCPUs (Intel Xeon).", "r²SCAN+rVV10 single point of a slab in our DFT code, 2 runs (96 to 126 atoms): 98 to 147 s each on 16 vCPUs (AMD EPYC)."]}